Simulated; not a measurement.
{"series": "The (32-53) twin boundary in WC type crystals", "what_changes": "the crystal", "about": "These values are gathered from the members' own records, and the series may have further members that aren't given here. A pair of members is compared in the methods that have both. The methods disagree on it if two put it in opposite orders, each by more than any stated margin, and it's otherwise too close to tell if one is within that margin. Signs are counted likewise. A percentage is null where the mean size is within the margin. Agreement between methods doesn't show that they're right.", "quantities": [{"quantity": "the boundary's energy, in J/m²", "methods_and_checks": [{"for": ["TaN"], "about": "DFT at 0 K in the DFT code, on the lowest form that a search with potentials found, but for any that was set aside. r²SCAN relaxed it, and PBEsol and RPBE are single points, scaled to their own bulk volumes. The boundary has the crystal's own composition. The parted faces keep the boundary's repeat, or a small multiple of it, with no larger reconstruction, and may keep part of the boundary. A larger repeat or a further search may find a weaker cut. Our energies of conducting compounds' boundaries have no lab check, as we found no usable measurement."}, {"for": ["WC"], "about": "DFT at 0 K in the DFT code, on the lowest form that a search with potentials found, but for any that was set aside. r²SCAN relaxed it, and PBEsol and RPBE are single points, scaled to their own bulk volumes. The boundary has the crystal's own composition. The parted faces keep the boundary's repeat, with no larger reconstruction, and may keep part of the boundary. A larger repeat or a further search may find a weaker cut. Our energies of conducting compounds' boundaries have no lab check, as we found no usable measurement."}], "members": [{"member": "TaN", "note": "Few or none of the search's random starts led straight to this form, so a lower one may well exist.", "r²SCAN": 3.325, "PBEsol": 3.393, "RPBE": 2.85}, {"member": "WC", "r²SCAN": 3.97, "PBEsol": 4.001, "RPBE": 3.664}], "agreement": {"margin": 0.02, "all methods": {"on_each_member's_sign": {"agree": 2, "disagree": 0}, "on_each_pair's_order": {"agree": 1, "disagree": 0}}, "PBEsol against r²SCAN": {"on_each_member's_sign": {"agree": 2, "disagree": 0}, "on_each_pair's_order": {"agree": 1, "disagree": 0}, "mean_difference": 0.0495, "mean_absolute_difference_as_percent_of_the_mean_size": 1.4, "mean_absolute_difference_in_changes_between_members_as_percent_of_their_mean_size": 5.7}, "RPBE against r²SCAN": {"on_each_member's_sign": {"agree": 2, "disagree": 0}, "on_each_pair's_order": {"agree": 1, "disagree": 0}, "mean_difference": -0.391, "mean_absolute_difference_as_percent_of_the_mean_size": 10.7, "mean_absolute_difference_in_changes_between_members_as_percent_of_their_mean_size": 26.2}}}, {"quantity": "the work of separation, in J/m²", "methods_and_checks": [{"for": ["TaN"], "about": "DFT at 0 K in the DFT code, on the lowest form that a search with potentials found, but for any that was set aside. r²SCAN relaxed it, and PBEsol and RPBE are single points, scaled to their own bulk volumes. The boundary has the crystal's own composition. The parted faces keep the boundary's repeat, or a small multiple of it, with no larger reconstruction, and may keep part of the boundary. A larger repeat or a further search may find a weaker cut. Our energies of conducting compounds' boundaries have no lab check, as we found no usable measurement."}, {"for": ["WC"], "about": "DFT at 0 K in the DFT code, on the lowest form that a search with potentials found, but for any that was set aside. r²SCAN relaxed it, and PBEsol and RPBE are single points, scaled to their own bulk volumes. The boundary has the crystal's own composition. The parted faces keep the boundary's repeat, with no larger reconstruction, and may keep part of the boundary. A larger repeat or a further search may find a weaker cut. Our energies of conducting compounds' boundaries have no lab check, as we found no usable measurement."}], "members": [{"member": "TaN", "note": "Few or none of the search's random starts led straight to this form, so a lower one may well exist.", "r²SCAN": 3.61, "PBEsol": 3.75, "RPBE": 2.92}, {"member": "WC", "r²SCAN": 4.86, "PBEsol": 5.19, "RPBE": 4.09}], "agreement": {"margin": 0.04, "all methods": {"on_each_member's_sign": {"agree": 2, "disagree": 0}, "on_each_pair's_order": {"agree": 1, "disagree": 0}}, "PBEsol against r²SCAN": {"on_each_member's_sign": {"agree": 2, "disagree": 0}, "on_each_pair's_order": {"agree": 1, "disagree": 0}, "mean_difference": 0.235, "mean_absolute_difference_as_percent_of_the_mean_size": 5.5, "mean_absolute_difference_in_changes_between_members_as_percent_of_their_mean_size": 15.2}, "RPBE against r²SCAN": {"on_each_member's_sign": {"agree": 2, "disagree": 0}, "on_each_pair's_order": {"agree": 1, "disagree": 0}, "mean_difference": -0.73, "mean_absolute_difference_as_percent_of_the_mean_size": 17.2, "mean_absolute_difference_in_changes_between_members_as_percent_of_their_mean_size": 6.4}}}, {"quantity": "the excess volume, in Å³/Å²", "methods_and_checks": [{"for": ["TaN"], "about": "DFT at 0 K in the DFT code, on the lowest form that a search with potentials found, but for any that was set aside. r²SCAN relaxed it, and PBEsol and RPBE are single points, scaled to their own bulk volumes. The boundary has the crystal's own composition. The parted faces keep the boundary's repeat, or a small multiple of it, with no larger reconstruction, and may keep part of the boundary. A larger repeat or a further search may find a weaker cut. Our energies of conducting compounds' boundaries have no lab check, as we found no usable measurement."}, {"for": ["WC"], "about": "DFT at 0 K in the DFT code, on the lowest form that a search with potentials found, but for any that was set aside. r²SCAN relaxed it, and PBEsol and RPBE are single points, scaled to their own bulk volumes. The boundary has the crystal's own composition. The parted faces keep the boundary's repeat, with no larger reconstruction, and may keep part of the boundary. A larger repeat or a further search may find a weaker cut. Our energies of conducting compounds' boundaries have no lab check, as we found no usable measurement."}], "members": [{"member": "TaN", "note": "Few or none of the search's random starts led straight to this form, so a lower one may well exist.", "r²SCAN": 0.63}, {"member": "WC", "r²SCAN": 0.29}]}]}